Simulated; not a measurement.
{"property": "binding of a point defect to a dislocation", "host": "W", "host_structure": "bcc", "dislocation": "1/2⟨111⟩ edge dislocation", "burgers_vector": "1/2⟨111⟩, 2.73 Å long", "line": "⟨112⟩", "glide_plane": "{110}", "defect": "Ga in place of W", "series": ["Substitutes for W, and its vacancy, at the 1/2⟨111⟩ edge dislocation in W, by defect", "Ga in place of W at the dislocations of W, by dislocation", "Substitutional Ga at the 1/2⟨111⟩ edge dislocation in bcc elements, by host"], "definition": "The defect's energy in the perfect crystal less that at its best place found at the core, each over the same cell without it, so that a positive value means attraction. The defect is defined by the atoms added and removed, and may take any shape.", "cell": "A periodic cell of 609 atoms, 7.7 Å long along the line, has two straight dislocations of opposite sign. Each lies 24 Å from the nearest other, and the cell was strained to cancel its mean normal stresses across the line, which leaves shear stresses of up to 0.2 GPa. One dislocation takes the defect.", "method": "Plane-wave PAW DFT in our DFT code, at 0 K, with no vibrations or spin–orbit coupling. Every run has a cutoff of 330 eV (the middle of its fade, and below the program's default for many elements), with our DFT code's larger frozen core for W, and Gaussian smearing of 0.25 eV. PBEsol relaxed the structures, at its own lattice. The values in r²SCAN and RPBE are single points on those, scaled to each one's own volume. Each supercell's energy follows our DFT code's search for lower electronic states, magnetic ones included. The reference is a perfect supercell of 216 atoms with the same length along the line. Forces are under 0.02 eV/Å, with the atoms over 11 Å across the line from the defect held, on a 1×1×2 k-mesh that is shifted by a quarter step. Half-shifted meshes of 2×2×8 and 3×3×8 in the two cells, run from the same moments with no new search, change PBEsol's binding by +0.11 eV, which is added to each method's value. They also decide between places within 0.08 eV.", "search": "At the core the learned potential PET-MAD made 48 relaxations, from unlike sites and from random leaps. DFT relaxed 6 structures: the lowest of those and some sites picked for their strain or bonding. The perfect crystal was searched likewise, with 1 in DFT.", "known_errors": "This kind of calculation narrowly missed its check against measurements. r²SCAN gave 9 of 13 bindings within a factor of 1.5 (median error 18%), while H in Al, N in Fe, O in Ta and Ag in Al were 36 to 70% too weak. Differences between like cases had 13 of 16 signs right, but a median error of 53%, where 50% was allowed. That covers only the hosts Al, Fe, Ni, Cu, Ag, Ta and W. In a test with embedded-atom potentials, this cell bound a vacancy 6% more strongly in W and 2% more strongly in Fe than a cell over twice as wide. In 5 DFT repeats, a line at least half as long again changed the binding by 0.015 eV (3%) on average. In 11 random cases, a search twice as wide and from another seed changed none by over 0.03 eV (3%). On nine bindings in Al, Cu, Mo and W, eight of them in smaller cells, r²SCAN in VASP differed by 0.012 eV (2%) on average, and by at most 0.035 eV (9%). On 27 in Al, Nb and Ta it differed by 0.029 eV (4%) on average, and most for Fe, whose moments differed too: by 0.12 eV (14%) in Ta, and by 0.23 eV in Nb, where our DFT code found no binding. In 58 tests of r²SCAN, PBEsol and RPBE on small cells, these settings gave forces within 0.5% of those at 600 eV with the default cores.", "binding_energy_eV": {"PBEsol": 1.03, "r²SCAN": 1.16, "RPBE": 0.97}, "agreement": "All find attraction. They span 0.19 eV, or 18% of their mean size.", "by_place": {"about": "PBEsol's binding at each unlike place that it relaxed, on the relaxations' mesh, plus the finer meshes' change of the best place's binding. So the other rows can be 0.1 eV off.", "columns": ["x from the core's middle (Å)", "y", "the clean site's volume (% over the crystal's)", "nearest atoms", "binding (eV)"], "rows": [[-0.2, -0.6, -2.8, "12 W at 2.49–3.07 Å", 1.03], [0.7, -0.6, -3.0, "12 W at 2.49–3.09 Å", 1.0], [-1.0, -0.6, -2.9, "11 W at 2.48–3.04 Å", 0.96], [0.3, 1.8, 16.7, "11 W at 2.69–3.34 Å", 0.81], [-0.2, -2.9, -5.0, "14 W at 2.62–3.13 Å", 0.15], [-4.7, -14.0, -0.1, "14 W at 2.75–3.14 Å", -0.03, "between the dislocations"]]}, "structures_in_PBEsol": {"about": "Of the main states. Atoms are given in Å from the guest, with z along the line, and at the core y normal to {110}. The crystal's nearest neighbours are 2.73 Å apart. A Löwdin charge depends on its basis, and suits only a comparison of the two places.", "clean_core": {"atoms_unlike_the_crystal's_by_common_neighbour_analysis_in_7.73_ang_of_line": {"other": 12}}, "at_the_core": {"ang_from_the_core's_middle": 0.7, "side": "the extra half-plane's (compressed)", "clean_site's_Voronoi_volume_percent_over_the_crystal's": -2.8, "nearest_atoms": "12 W at 2.49–3.07 Å", "ang_off_its_site": 0.02, "host_atoms_that_moved_over_0.3_bonds": 0, "Lowdin_charge_e": -0.81, "moment_added_to_the_cell_muB": 0.0, "atoms": ["Ga 0.00 0.00 0.00", "W 2.48 0.11 0.11", "W -2.48 0.13 -0.08", "W 0.87 -2.23 -1.27", "W -0.88 -2.22 1.29", "W -0.82 0.02 -2.61", "W 0.59 2.34 1.30", "W 0.82 0.02 2.62", "W -0.68 2.34 -1.28", "W 1.64 0.04 -2.46", "W -1.65 0.06 2.49", "W -1.73 -2.17 -1.28", "W 1.72 -2.19 1.31", "W 2.73 2.44 -1.23", "W -2.76 2.45 1.26"]}, "in_the_perfect_crystal": {"nearest_atoms": "14 W at 2.76–3.13 Å", "ang_off_its_site": 0.0, "host_atoms_that_moved_over_0.3_bonds": 0, "Lowdin_charge_e": -0.8, "moment_added_to_the_cell_muB": 0.0, "atoms": ["Ga 0.00 0.00 0.00", "W 0.92 -2.25 -1.30", "W -0.92 2.25 1.30", "W 0.92 0.00 2.60", "W -0.92 0.00 -2.60", "W 2.76 0.00 0.01", "W -2.76 0.00 -0.01", "W -0.92 -2.26 1.30", "W 0.92 2.26 -1.30", "W 1.80 0.00 -2.55", "W -1.80 -2.21 -1.28", "W 1.80 2.21 1.28", "W -1.80 0.00 2.55", "W 1.80 -2.21 1.28", "W -1.80 2.21 -1.28"]}}, "run_times": ["PBEsol relaxation of the host alone in the dipole's cell, with a search for lower electronic states, in our DFT code (609 atoms): 160 s on one H200.", "a search of a defect's sites and shapes, with the learned potential PET-MAD, 2 runs (216 to 609 atoms): 60 to 161 s each on 16 vCPUs (AMD EPYC, Intel Xeon).", "PBEsol relaxation of the defect in the dipole's cell, with a search for lower electronic states, in our DFT code, 6 runs (609 atoms): 122 to 135 s each on one H100.", "PBEsol single point of the host alone in the dipole's cell, on a finer mesh, in our DFT code (609 atoms): 91 s on one H200.", "PBEsol single point of the defect in the dipole's cell, on a finer mesh, in our DFT code, 3 runs (609 atoms): 89 to 97 s each on one H100.", "r²SCAN single point of the defect in the dipole's cell, with a search for lower electronic states, in our DFT code (609 atoms): 201 s on one H100.", "r²SCAN single point of the host alone in the dipole's cell, with a search for lower electronic states, in our DFT code (609 atoms): 192 s on one H200.", "RPBE single point of the defect in the dipole's cell, with a search for lower electronic states, in our DFT code (609 atoms): 106 s on one H100.", "RPBE single point of the host alone in the dipole's cell, with a search for lower electronic states, in our DFT code (609 atoms): 109 s on one H200.", "PBEsol relaxation of the host alone in the perfect supercell, with a search for lower electronic states, in our DFT code (216 atoms): 879 s on 8 vCPUs (AMD EPYC).", "PBEsol relaxation of the defect in the perfect supercell, with a search for lower electronic states, in our DFT code (216 atoms): 1,133 s on 8 vCPUs (AMD EPYC).", "PBEsol single point of the host alone in the perfect supercell, on a finer mesh, in our DFT code (216 atoms): 26 s on one H200.", "PBEsol single point of the defect in the perfect supercell, on a finer mesh, in our DFT code (216 atoms): 25 s on one H100.", "r²SCAN single point of the defect in the perfect supercell, with a search for lower electronic states, in our DFT code (216 atoms): 28 s on one H100.", "r²SCAN single point of the host alone in the perfect supercell, with a search for lower electronic states, in our DFT code (216 atoms): 1,447 s on 8 vCPUs (AMD EPYC).", "RPBE single point of the defect in the perfect supercell, with a search for lower electronic states, in our DFT code (216 atoms): 19 s on one H100.", "RPBE single point of the host alone in the perfect supercell, with a search for lower electronic states, in our DFT code (216 atoms): 934 s on 8 vCPUs (AMD EPYC)."]}